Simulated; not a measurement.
{"formula": "Gd3GaS6", "space_group": "Cmc2_1", "property": "band gap", "method": {"name": "HSE06, without phonons or spin–orbit coupling", "program": "dft", "known_error": "In our tests on 150 semiconductors to which it gave 1 to 4 eV, HSE06 missed the measured gap by 0.3 eV on average, and was up to about 1 eV too narrow in ionic ones."}, "notes": ["HSE06 with spin–orbit coupling isn't set up here for magnets.", "Coordinates of k are in the reciprocal axes of the conventional cell.", "The remaining notes are on the crystal's structure and ground state.", "r²SCAN can choose the wrong magnetic order, or give one to a crystal that really has none."], "caution": "The crystal's structure or ground state is in some doubt; see the notes after the results.", "values": {"band_gap_eV": 3.05, "gap_type": "indirect", "valence_top_at": "Γ", "conduction_bottom_at": "zone-boundary point k = (0, 1, 0)", "least_direct_gap_eV": 3.08, "least_direct_gap_at": "zone-boundary point k = (0, 1, 0)", "band_gap_with_spin_orbit_eV": null}, "structure": {"cell": {"a": 10.787, "b": 13.399, "c": 6.504}, "sites": [["Gd", "4a", 0, 0.0995, 0], ["Gd", "8b", 0.1849, 0.4001, 0.085], ["Ga", "4a", 0, 0.3003, 0.624], ["S", "4a", 0, 0.283, 0.2774], ["S", "4a", 0, 0.459, 0.7652], ["S", "8b", 0.1622, 0.0284, 0.292], ["S", "8b", 0.1643, 0.2344, 0.798]], "relaxed_in": "r²SCAN", "starting_structure": "a guess, made by putting other elements into another crystal's structure, and relaxing or resizing it with learned potentials"}, "ground_state": {"method": "r²SCAN", "program": "dft", "energy_above_hull_meV_per_atom": 0, "band_gap_eV": 2.44, "magnetic_order": "antiferromagnetic", "kind_of_order_is_decided_in_this_method": false}, "notes_on_the_results": {"notes": ["The remaining notes are on the crystal's structure and ground state.", "The magnetic order is undecided, since the lowest states are too close to rank with confidence.", "The gap depends on the order: in r²SCAN and on the same k-points, another state, with a net moment of 7.0 μB per formula unit, has a gap that is 0.06 eV narrower."]}, "run_times": {"this_property": ["HSE06 single point with band energies (20 atoms, 16 k-points, bands at 2 k-points, spin-polarised): 1.8 min on 16 vCPUs (Intel Xeon)."]}}